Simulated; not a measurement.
{"material": "amorphous Si₆₈Al₃₂ oxynitride with 32% N", "family": "silicate, aluminate and oxynitride glasses", "design": {"Al": 32, "Mg": 0, "Sr": 0, "La": 0, "Y": 0, "Sc": 0, "Ta": 0, "Ti": 0, "nitrogen": 32}, "nominal_atomic_percent": {"Si": 26.29, "Al": 12.37, "O": 41.71, "N": 19.63}, "method": "One small cell of this glass, which a learned potential quenched from the melt. r²SCAN in the DFT code relaxed the atoms without spin, in a cell whose volume the potential had set, and HSE06 was run on the result. A gap lies between a cell's highest filled and lowest empty levels at Γ, so tail and defect states count. The formation energy is from the elements' crystals and O₂ and N₂ molecules, with no correction. The quench is many orders of magnitude faster than any real melt's, and the glass has no hydrogen or pores, so a deposited film may be denser or lighter. This composition may crystallise, unmix or lose nitrogen when it is really melted.", "check_against_measurements": "None of these values has been checked against measurements.", "atoms_in_the_cell": {"Al": 10, "N": 16, "O": 35, "Si": 22}, "shows_crystalline_order": false, "formation_energy_ev_per_atom": -2.316, "r2scan_gap_ev": 4.019, "hse06_gap_ev": 4.946, "relaxation": {"converged": true, "steps": 6, "energy_change_ev": -0.103, "largest_force_left_ev_per_angstrom": 0.018}, "structure_from_the_learned_potential": {"cubic_cell_side_angstrom": 10.109, "positions_angstrom": {"Al": [[5.828, 1.317, 8.685], [7.454, 2.645, 6.063], [5.523, 9.845, 2.819], [1.679, 6.136, 0.305], [3.3, 3.436, 4.31], [9.375, 3.926, 0.864], [4.599, 6.286, 8.406], [8.276, 9.375, 1.623], [5.111, 8.184, 6.557], [0.753, 8.94, 8.667]], "N": [[6.913, 8.138, 6.928], [6.353, 3.212, 2.671], [4.56, 4.877, 4.158], [4.695, 8.126, 3.074], [1.851, 1.613, 1.012], [4.437, 1.011, 1.964], [9.957, 9.806, 0.947], [3.822, 3.744, 1.354], [2.743, 6.433, 1.775], [1.761, 3.502, 3.208], [7.042, 6.188, 3.303], [2.164, 9.153, 2.593], [4.888, 8.148, 8.507], [0.409, 0.667, 8.635], [0.619, 7.153, 9.422], [9.24, 8.157, 2.737]], "O": [[5.837, 2.386, 10.078], [0.909, 5.797, 7.032], [8.302, 1.881, 4.557], [1.077, 4.387, 0.75], [7.416, 7.475, 9.572], [3.89, 2.037, 5.112], [2.71, 6.978, 4.436], [4.415, 9.637, 6.012], [4.222, 0.707, 8.478], [6.03, 1.706, 6.736], [7.018, 4.052, 5.141], [8.645, 5.716, 8.063], [9.831, 5.58, 3.2], [0.064, 3.977, 5.227], [9.139, 3.271, 2.651], [2.615, 4.551, 5.704], [0.13, 0.428, 3.518], [9.646, 8.095, 7.357], [6.07, 5.43, 8.679], [9.426, 2.378, 0.188], [0.413, 1.185, 5.972], [8.641, 2.365, 7.282], [6.678, 8.642, 1.851], [8.171, 5.049, 0.399], [5.976, 0.567, 4.301], [5.414, 6.152, 1.246], [7.622, 0.848, 2.207], [6.871, 10.037, 9.04], [2.365, 8.837, 7.99], [3.208, 9.355, 0.263], [8.6, 9.609, 5.455], [8.802, 6.998, 5.191], [4.299, 6.516, 6.529], [3.387, 5.681, 9.568], [1.063, 3.162, 7.503]], "Si": [[2.148, 3.241, 1.549], [0.22, 4.09, 3.617], [3.612, 5.848, 5.164], [6.618, 8.52, 8.591], [0.06, 1.823, 7.451], [2.934, 0.292, 1.497], [5.003, 0.956, 5.543], [7.755, 2.255, 2.97], [0.334, 1.132, 0.166], [7.521, 5.839, 9.259], [8.421, 8.198, 6.196], [3.956, 5.457, 1.079], [3.636, 9.365, 8.799], [5.962, 7.211, 2.398], [5.152, 2.548, 1.438], [0.443, 9.257, 2.494], [6.243, 4.628, 3.826], [8.724, 6.76, 3.566], [10.014, 6.573, 8.036], [1.112, 4.339, 6.421], [3.057, 7.674, 2.93], [9.476, 0.697, 4.88]]}}, "structure_relaxed_by_dft": {"cubic_cell_side_angstrom": 10.109, "positions_angstrom": {"Al": [[5.855, 1.316, 8.697], [7.464, 2.655, 6.066], [5.488, 9.829, 2.826], [1.686, 6.159, 0.319], [3.307, 3.435, 4.299], [9.355, 3.923, 0.848], [4.599, 6.3, 8.425], [8.261, 9.357, 1.599], [5.111, 8.206, 6.57], [0.796, 8.951, 8.636]], "N": [[6.92, 8.15, 6.935], [6.344, 3.195, 2.685], [4.565, 4.881, 4.164], [4.687, 8.103, 3.111], [1.826, 1.611, 1.013], [4.436, 0.983, 1.922], [9.941, 9.805, 0.944], [3.822, 3.73, 1.372], [2.749, 6.439, 1.788], [1.766, 3.516, 3.205], [7.043, 6.184, 3.295], [2.155, 9.14, 2.571], [4.898, 8.16, 8.519], [0.42, 0.67, 8.637], [0.639, 7.182, 9.423], [9.236, 8.151, 2.738]], "O": [[5.868, 2.403, 10.081], [0.915, 5.796, 7.058], [8.293, 1.863, 4.562], [1.064, 4.376, 0.744], [7.439, 7.483, 9.582], [3.927, 2.047, 5.082], [2.68, 6.969, 4.451], [4.415, 9.656, 6.028], [4.248, 0.724, 8.514], [6.052, 1.697, 6.728], [7.025, 4.066, 5.148], [8.66, 5.707, 8.085], [9.835, 5.583, 3.198], [0.071, 3.995, 5.226], [9.136, 3.27, 2.653], [2.618, 4.545, 5.707], [0.135, 0.43, 3.516], [9.649, 8.088, 7.361], [6.076, 5.43, 8.677], [9.396, 2.38, 0.166], [0.411, 1.193, 5.973], [8.641, 2.38, 7.297], [6.657, 8.637, 1.855], [8.155, 5.053, 0.404], [5.973, 0.544, 4.292], [5.41, 6.148, 1.249], [7.643, 0.853, 2.172], [6.901, 10.037, 9.063], [2.386, 8.855, 7.914], [3.092, 9.364, 0.204], [8.621, 9.583, 5.444], [8.783, 6.975, 5.193], [4.31, 6.523, 6.53], [3.394, 5.676, 9.588], [1.052, 3.169, 7.513]], "Si": [[2.137, 3.234, 1.542], [0.225, 4.095, 3.616], [3.607, 5.856, 5.173], [6.63, 8.524, 8.6], [0.062, 1.821, 7.453], [2.92, 0.289, 1.462], [5.022, 0.956, 5.536], [7.753, 2.233, 2.968], [0.308, 1.134, 0.168], [7.52, 5.849, 9.265], [8.427, 8.182, 6.2], [3.956, 5.453, 1.101], [3.633, 9.382, 8.769], [5.954, 7.206, 2.403], [5.151, 2.527, 1.424], [0.432, 9.265, 2.485], [6.246, 4.618, 3.831], [8.721, 6.757, 3.566], [10.017, 6.581, 8.058], [1.108, 4.346, 6.426], [3.039, 7.678, 2.954], [9.485, 0.682, 4.877]]}}, "run_times": ["a learned potential's quench at 7 K/ps in LAMMPS, 4 melts to a run, 4 runs (398 to 401 atoms): 5,588 to 5,755 s each on 4 vCPUs (AMD EPYC).", "a learned potential's quench of 6 small cells in LAMMPS (80 atoms): 252 s on 4 vCPUs (AMD EPYC).", "r²SCAN relaxation, 6 runs (80 to 83 atoms): 16 to 47 s each on 16 vCPUs (AMD EPYC).", "r²SCAN single point, 6 runs (80 to 83 atoms): 5 to 15 s each on 16 vCPUs (AMD EPYC, Intel Xeon).", "HSE06 single point, 6 runs (80 to 83 atoms): 12 to 42 s each on 16 vCPUs (AMD EPYC, Intel Xeon)."]}